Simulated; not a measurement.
{"series": "Adsorption of NH3 on the Cl-ended (100) faces of Si and Ge, beyond DFT", "what_changes": "the share of Ge", "about": "These values are gathered from the members' own records, and the series may have further members that aren't given here. A pair of members is compared in the methods that have both. The methods disagree on it if two put it in opposite orders, each by more than any stated margin, and it's otherwise too close to tell if one is within that margin. Signs are counted likewise. A percentage is null where the mean size is within the margin. Agreement between methods doesn't show that they're right.", "quantities": [{"quantity": "adsorption energy, in eV", "methods_and_checks": ["Plane-wave PAW DFT, with one adsorbate in a periodic slab's cell. A learned potential proposed the poses, r²SCAN+rVV10 relaxed the best, and the other functionals took its lowest structure, which they relaxed again on metals and left as it was elsewhere, so another form may be lower in them. Each value is for the lowest structure found in which the adsorbate stays whole, counted from the clean slab and the free adsorbate, and is negative for binding. A member that reacted in every start, or in effect in its lowest structure, is missing. Reactions weren't searched for and no barrier was calculated, so a member with no remark on a lower product may be only metastable too. Members can also differ in their cell, as each one's coverage shows, and unlike surfaces in their slab's thickness and in how fully they're ended. The methods beyond DFT are single points on r²SCAN+rVV10's structures. The RPA takes the whole slab and PBEsol's orbitals, and rSE adds renormalised single excitations. A CCSD(T)-corrected value is RPA+rSE's on the slab, or failing that r²SCAN+rVV10's, plus CCSD(T)'s difference from it on a capped cluster."], "members": [{"member": "Si(100)-(2×1), with one Cl on each dimer atom", "note": "0.8 per nm²; N bonded to the surface's Si at 2.18 Å, hydrogen-bonded, reaching below the outermost atoms; in r²SCAN+rVV10 its class is unchecked against measurements; in CCSD(T) its class is unchecked against measurements", "CCSD(T)-corrected": -0.17, "RPA+rSE": -0.27, "RPA": -0.09, "r²SCAN+rVV10": -0.25, "rev-vdW-DF2": -0.21, "RPBE-D3": -0.12, "HSE06-D3": -0.26, "ωB97M-V": -0.26}, {"member": "Si₀.₅Ge₀.₅(100)-(2×1), with one Cl on each dimer atom", "note": "0.8 per nm²; N bonded to the surface's Si at 2.08 Å, hydrogen-bonded, reaching below the outermost atoms; in r²SCAN+rVV10 its class is unchecked against measurements; in RPA+rSE its class is unchecked against measurements", "RPA+rSE": -0.5, "RPA": -0.35, "r²SCAN+rVV10": -0.53, "rev-vdW-DF2": -0.48, "RPBE-D3": -0.37, "HSE06-D3": -0.51, "ωB97M-V": -0.52}, {"member": "Ge(100)-(2×1), with one Cl on each dimer atom", "note": "0.8 per nm²; N partly bonded to the surface's Ge at 2.44 Å, hydrogen-bonded, reaching below the outermost atoms; in r²SCAN+rVV10 its class is unchecked against measurements; in RPA+rSE its class is unchecked against measurements", "RPA+rSE": -0.47, "RPA": -0.3, "r²SCAN+rVV10": -0.46, "rev-vdW-DF2": -0.41, "RPBE-D3": -0.34, "HSE06-D3": -0.42, "ωB97M-V": -0.44}], "agreement": {"margin": 0.05, "all methods": {"on_each_member's_sign": {"agree": 3, "disagree": 0}, "on_each_pair's_order": {"agree": 2, "disagree": 0, "too_close_to_tell": 1}}, "RPA against RPA+rSE": {"on_each_member's_sign": {"agree": 3, "disagree": 0}, "on_each_pair's_order": {"agree": 2, "disagree": 0, "too_close_to_tell": 1}, "mean_difference": 0.167, "mean_absolute_difference_as_percent_of_the_mean_size": 40.3, "mean_absolute_difference_in_changes_between_members_as_percent_of_their_mean_size": 13.0}, "r²SCAN+rVV10 against RPA+rSE": {"on_each_member's_sign": {"agree": 3, "disagree": 0}, "on_each_pair's_order": {"agree": 2, "disagree": 0, "too_close_to_tell": 1}, "mean_difference": 0.0, "mean_absolute_difference_as_percent_of_the_mean_size": 4.8, "mean_absolute_difference_in_changes_between_members_as_percent_of_their_mean_size": 21.7}, "rev-vdW-DF2 against RPA+rSE": {"on_each_member's_sign": {"agree": 3, "disagree": 0}, "on_each_pair's_order": {"agree": 2, "disagree": 0, "too_close_to_tell": 1}, "mean_difference": 0.0467, "mean_absolute_difference_as_percent_of_the_mean_size": 11.3, "mean_absolute_difference_in_changes_between_members_as_percent_of_their_mean_size": 17.4}, "RPBE-D3 against RPA+rSE": {"on_each_member's_sign": {"agree": 3, "disagree": 0}, "on_each_pair's_order": {"agree": 2, "disagree": 0, "too_close_to_tell": 1}, "mean_difference": 0.137, "mean_absolute_difference_as_percent_of_the_mean_size": 33.1, "mean_absolute_difference_in_changes_between_members_as_percent_of_their_mean_size": 8.7}, "HSE06-D3 against RPA+rSE": {"on_each_member's_sign": {"agree": 3, "disagree": 0}, "on_each_pair's_order": {"agree": 2, "disagree": 0, "too_close_to_tell": 1}, "mean_difference": 0.0167, "mean_absolute_difference_as_percent_of_the_mean_size": 5.6, "mean_absolute_difference_in_changes_between_members_as_percent_of_their_mean_size": 26.1}, "ωB97M-V against RPA+rSE": {"on_each_member's_sign": {"agree": 3, "disagree": 0}, "on_each_pair's_order": {"agree": 2, "disagree": 0, "too_close_to_tell": 1}, "mean_difference": 0.00667, "mean_absolute_difference_as_percent_of_the_mean_size": 4.8, "mean_absolute_difference_in_changes_between_members_as_percent_of_their_mean_size": 21.7}}}]}